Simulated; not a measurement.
{"formula": "Ra2CmTaO6", "space_group": "Fm-3m", "property": "magnetic ground state among collinear orders", "method": {"name": "r²SCAN", "program": "dft", "known_error": "On compounds of Ce, Yb and the actinides in our tests, it told rightly whether a magnet has a net moment or is an antiferromagnet in 29 of 41, and gave moments to 30 of 43 that have no magnetic order."}, "notes": ["The moments are spins alone, and a site's is that within a sphere whose radius is about 0.4 of its atom's shortest bond.", "The values with spin–orbit coupling rest on a further run, with no atom moved and the spins started along c. All the others leave it out.", "Nearly all the compounds of Cm and Ra from which the hull is built are copies of like elements' compounds, so a missing competing phase is likelier than usual.", "The gap in r²SCAN is typically 20 to 30% too narrow, by our tests.", "With spin–orbit coupling a gap in r²SCAN is usually too narrow, so it needn't be nearer the real one than the gap without."], "caution": "Some of these results are doubtful; see the notes after them.", "values": {"magnetic_order": "ferromagnetic", "kind_of_order_is_decided_in_this_method": false, "net_moment_μB_per_formula_unit": 7.0, "magnetisation_T": 0.5, "site_moments_μB": {"Cm": 6.35}, "with_spin_orbit": {"sizes_of_spin_moments_μB": {"Cm": 6.16}, "net_spin_moment_μB_per_formula_unit": 6.83}, "without_it_on_the_same_k_points": {"sizes_of_spin_moments_μB": {"Cm": 6.35}, "net_spin_moment_μB_per_formula_unit": 7.0}, "list_of_orders": [{"order": "spins opposed in half of the Cm–Cm pairs at 6.12 Å", "energy_meV_per_magnetic_atom": -0.2}, {"order": "spins opposed in 2/3 of the Cm–Cm pairs at 6.12 Å", "energy_meV_per_magnetic_atom": 0.0}, {"order": "parallel spins", "energy_meV_per_magnetic_atom": 0}]}, "structure": {"cell": {"a": 8.66}, "sites": [["Ra", "8c", 0.25, 0.25, 0.25], ["Cm", "4a", 0, 0, 0], ["Ta", "4b", 0.5, 0.5, 0.5], ["O", "24e", 0.2689, 0, 0]], "relaxed_in": "r²SCAN", "starting_structure": "a guess, made by putting other elements into another crystal's structure, with its cell estimated from like compounds, by learned potentials and a fit to DFT's volumes"}, "ground_state": {"method": "r²SCAN", "program": "dft", "energy_above_hull_meV_per_atom": 0}, "notes_on_the_results": {"notes": ["By their coarse meshes of k-points, the list's energies can be several meV off.", "The lowest orders that were compared lie within 1 meV per magnetic atom of each other, so in this method the crystal would order only below about 10 K, if at all, unless other pairs of spins couple more strongly.", "The crystal's relaxation began in space group I4/m with 10 atoms in the primitive cell, and ended within 0.03 Å of the higher symmetry of space group Fm-3m.", "The magnetic order is undecided, since the lowest states are too close to rank with confidence. One of them has opposed spins and no net moment, and the values are for another.", "No state is clearly lower than this one, of those found from three collinear starts. The list's distances and energies, per Cm, are from rougher runs with fewer k-points, on the structure relaxed from parallel spins. With the two compared states relaxed and with the full k-points, the best other state lies 0.1 meV per Cm lower. That is so slight that parallel spins are shown by convention. The gap depends on the order: in r²SCAN and on the same k-points, another state, with opposed spins and no net moment, has a gap that is 0.32 eV wider."]}}